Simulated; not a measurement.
{"series": "Adsorption of chlorinating gases on Si(100)-(2×1), with one OH and one H on each dimer, and every OH on the same side of the row, beyond DFT", "what_changes": "the gas", "about": "These values are gathered from the members' own records, and the series may have further members that aren't given here. A pair of members is compared in the methods that have both. The methods disagree on it if two put it in opposite orders, each by more than any stated margin, and it's otherwise too close to tell if one is within that margin. Signs are counted likewise. A percentage is null where the mean size is within the margin. Agreement between methods doesn't show that they're right.", "quantities": [{"quantity": "adsorption energy, in eV", "methods_and_checks": ["Plane-wave PAW DFT, with one adsorbate in a periodic slab's cell. A learned potential proposed the poses, r²SCAN+rVV10 relaxed the best, and the other functionals took its lowest structure, which they relaxed again on metals and left as it was elsewhere, so another form may be lower in them. Each value is for the lowest structure found in which the adsorbate stays whole, counted from the clean slab and the free adsorbate, and is negative for binding. A member that reacted in every start, or in effect in its lowest structure, is missing. Reactions weren't searched for and no barrier was calculated, so a member with no remark on a lower product may be only metastable too. Members can also differ in their cell, as each one's coverage shows, and unlike surfaces in their slab's thickness and in how fully they're ended. The methods beyond DFT are single points on r²SCAN+rVV10's structures. The RPA takes the whole slab and PBEsol's orbitals, and rSE adds renormalised single excitations. A CCSD(T)-corrected value is RPA+rSE's on the slab, or failing that r²SCAN+rVV10's, plus CCSD(T)'s difference from it on a capped cluster."], "members": [{"member": "HCl", "note": "0.8 per nm²; hydrogen-bonded; counted from a metastable form of the clean slab; in r²SCAN+rVV10 its class is unchecked against measurements; in CCSD(T) its class is unchecked against measurements", "CCSD(T)-corrected": -0.43, "RPA+rSE": -0.47, "RPA": -0.34, "r²SCAN+rVV10": -0.53, "rev-vdW-DF2": -0.52, "RPBE-D3": -0.44, "HSE06-D3": -0.54, "ωB97M-V": -0.46}, {"member": "BCl3", "note": "0.8 per nm²; B bonded to the surface's O at 1.52 Å, hydrogen-bonded; counted from a metastable form of the clean slab; the search also met a lower product of a reaction, at -1.30 eV in r²SCAN+rVV10; in r²SCAN+rVV10 its class is unchecked against measurements; in CCSD(T) its class is unchecked against measurements", "CCSD(T)-corrected": -1.09, "RPA+rSE": -1.08, "RPA": -0.93, "r²SCAN+rVV10": -1.06, "rev-vdW-DF2": -1.0, "RPBE-D3": -0.78, "HSE06-D3": -1.14, "ωB97M-V": -1.2}], "agreement": {"margin": 0.05, "all methods": {"on_each_member's_sign": {"agree": 2, "disagree": 0}, "on_each_pair's_order": {"agree": 1, "disagree": 0}}, "RPA+rSE against CCSD(T)-corrected": {"on_each_member's_sign": {"agree": 2, "disagree": 0}, "on_each_pair's_order": {"agree": 1, "disagree": 0}, "mean_difference": -0.015, "mean_absolute_difference_as_percent_of_the_mean_size": 3.3, "mean_absolute_difference_in_changes_between_members_as_percent_of_their_mean_size": 7.6}, "RPA against CCSD(T)-corrected": {"on_each_member's_sign": {"agree": 2, "disagree": 0}, "on_each_pair's_order": {"agree": 1, "disagree": 0}, "mean_difference": 0.125, "mean_absolute_difference_as_percent_of_the_mean_size": 16.4, "mean_absolute_difference_in_changes_between_members_as_percent_of_their_mean_size": 10.6}, "r²SCAN+rVV10 against CCSD(T)-corrected": {"on_each_member's_sign": {"agree": 2, "disagree": 0}, "on_each_pair's_order": {"agree": 1, "disagree": 0}, "mean_difference": -0.035, "mean_absolute_difference_as_percent_of_the_mean_size": 8.6, "mean_absolute_difference_in_changes_between_members_as_percent_of_their_mean_size": 19.7}, "rev-vdW-DF2 against CCSD(T)-corrected": {"on_each_member's_sign": {"agree": 2, "disagree": 0}, "on_each_pair's_order": {"agree": 1, "disagree": 0}, "mean_difference": 0.0, "mean_absolute_difference_as_percent_of_the_mean_size": 11.8, "mean_absolute_difference_in_changes_between_members_as_percent_of_their_mean_size": 27.3}, "RPBE-D3 against CCSD(T)-corrected": {"on_each_member's_sign": {"agree": 2, "disagree": 0}, "on_each_pair's_order": {"agree": 1, "disagree": 0}, "mean_difference": 0.15, "mean_absolute_difference_as_percent_of_the_mean_size": 21.1, "mean_absolute_difference_in_changes_between_members_as_percent_of_their_mean_size": 48.5}, "HSE06-D3 against CCSD(T)-corrected": {"on_each_member's_sign": {"agree": 2, "disagree": 0}, "on_each_pair's_order": {"agree": 1, "disagree": 0}, "mean_difference": -0.08, "mean_absolute_difference_as_percent_of_the_mean_size": 10.5, "mean_absolute_difference_in_changes_between_members_as_percent_of_their_mean_size": 9.1}, "ωB97M-V against CCSD(T)-corrected": {"on_each_member's_sign": {"agree": 2, "disagree": 0}, "on_each_pair's_order": {"agree": 1, "disagree": 0}, "mean_difference": -0.07, "mean_absolute_difference_as_percent_of_the_mean_size": 9.2, "mean_absolute_difference_in_changes_between_members_as_percent_of_their_mean_size": 12.1}}}]}